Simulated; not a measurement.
{"material": "I4₁/amd Sn(100) on Fdd2 PtF₄(110)", "family": "metals on semiconductors and insulators", "design": {"substrate": "PtF4", "film": "Sn", "fit": 1}, "method": "Our DFT code. r²SCAN+rVV10 with PAW at 480 eV and a dipole correction, on two stoichiometric slabs that meet at one interface, in vacuum. A metal's slab is about 12 Å thick, and another's about 18 to 22 Å, or less in the densest crystals. The learned potential PET-MAD, with D3, thins the strained film, relaxes each slab's far face, and searches the placings of a few stored endings. It moves a magnetic metal, and some other magnets, only as a whole, and those thin as a usual metal does. For up to three pairs of endings, DFT then relaxes up to 6 Å on each side of the interface, with the rest of the film rigid, and the same atoms of each slab alone. The values are those of the pair with the highest work of separation less the cost of its two cuts, which is the potential's less what the bare slabs gain in DFT. Band edges are the unstrained bulk crystals' in HSE06, plus spin–orbit shifts from r²SCAN in VASP where an element is as heavy as Cu (in a magnet, only with Se, Br, Te or I). They are lined up by the atoms' potentials in each slab's middle, and followed to the interface along any field there. Where a metal's carriers enter r²SCAN's own bands, they are read just behind the relaxed atoms. The crystals were relaxed once beforehand in VASP's r²SCAN+rVV10, and PET-MAD ranked their faces.", "check_against_measurements": {"summary": "The barriers were compared with published measurements on 249 pairs, whatever face was measured and with a pair's two barriers related by its measured gap, and were 0.45 eV off for electrons and 0.53 for holes (root mean square), with the largest misses on wide gaps. Their differences between two substrates under one metal beat predicting none, though for electrons only narrowly without the gaps of over 5 eV, but those between two metals on one substrate didn't: they were 0.44 eV off against 0.38, though 70% of those measured at 0.2 eV or more had the right sign. The works were compared with those of 62 pairs, mostly from liquid drops on ceramics or glass and then raised by 28% (the median by which the solid metals' calculated surface energies exceed their liquids' measured surface tensions), and were 0.76 J/m² too high on average, most of all on nitrides, SiC and diamond, and their differences were worse than predicting none (1.04 against 0.54 J/m²). The dipole is unchecked. Where two metals' barriers were calculated to differ by 0.65 eV or more, the measured difference was typically a third of that, so a ranking of metals is the calculation's, and may not hold in real contacts. The 25 electron barriers that were calculated at 0.6 eV or less, with 1.5 eV or more for holes, were 0.5 eV too low on average. About a fifth of the library was added after this comparison: most of its magnets, ordered alloys and semimetals, every crystal of over 24 atoms, and those with Pr, Nd or a noble gas. Eleven electron barriers with those metals, seven of them Cr's, were then 0.77 eV off, or 0.43 without Cr on BN, which was 2.2 eV too low. Three more were stopped unfinished.", "properties": {"electron barrier": {"bar": "missed, with an error in a change of substrate of 0.63 eV, against a bar of 0.40 and 1.31 for predicting no change", "least_change_taken_as_resolved": "0.65 eV"}, "hole barrier": {"bar": "missed, with an error in a change of substrate of 0.80 eV, against a bar of 0.40 and 1.71 for predicting no change", "least_change_taken_as_resolved": "0.8 eV"}}, "failed": {"a barrier's change between two metals on one substrate": "an error of 0.44 eV, against a bar of 0.40 and 0.38 for predicting no change", "work of separation": "an error in a change of 1.04 J/m², against a bar of 0.45 and 0.54 for predicting no change"}}, "known_limit": "Against measurements of liquid metals on crystals with a gap, this method's works of separation did worse than predicting no change. They are those of ideal, clean faces, and can be many times the measured ones, above all on diamond, SiC and nitrides.", "no_result": "In the learned potential PET-MAD the two crystals' atoms mix at once, so the search found no abrupt interface.", "run_times": ["r²SCAN+rVV10 potentials and edges of a bulk crystal in our DFT code (10 atoms): 12 s on 16 vCPUs (AMD EPYC).", "HSE06 band edges of a bulk crystal in our DFT code (10 atoms): 19 s on 16 vCPUs (AMD EPYC)."]}